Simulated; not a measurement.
{"material": "R-3m PtCoO₂(01-12) on F-43m AlSb(110)", "family": "metals on semiconductors and insulators", "design": {"substrate": "AlSb", "film": "PtCoO2", "fit": 1}, "method": "One abrupt interface between two stoichiometric slabs in vacuum, at 0 K, with the film strained to the substrate. Indices are on the axes of each space group's standard setting. Each crystal was relaxed beforehand in r²SCAN+rVV10 in VASP. The learned potential PET-MAD ranked its faces and endings, and with D3 chose the arrangement, and but for magnetic metals and some other magnets set the film's thinning and inner displacements and each slab's far face, which DFT holds as they are. r²SCAN+rVV10 in our DFT code (PAW, 480 eV, dipole correction) relaxed up to 6 Å on each side of the interface, and the same atoms of each slab alone, for up to three pairs of endings. The values are those of the pair with the highest work of separation less the cost of its two cuts, which is the potential's less what the bare slabs gain in DFT. Band edges are those of the unstrained bulk crystals in HSE06, plus any spin–orbit shift from r²SCAN in VASP, lined up by the atoms' potentials in each slab's middle, and followed to the interface along any field there.", "check_against_measurements": {"summary": "The barriers were compared with published measurements on 249 pairs, whatever face was measured and with a pair's two barriers related by its measured gap, and were 0.45 eV off for electrons and 0.53 for holes (root mean square), with the largest misses on wide gaps. Their differences between two substrates under one metal beat predicting none, though for electrons only narrowly without the gaps of over 5 eV, but those between two metals on one substrate didn't: they were 0.44 eV off against 0.38, though 70% of those measured at 0.2 eV or more had the right sign. The works were compared with those of 62 pairs, mostly from liquid drops on ceramics or glass and then raised by 28% (the median by which the solid metals' calculated surface energies exceed their liquids' measured surface tensions), and were 0.76 J/m² too high on average, most of all on nitrides, SiC and diamond, and their differences were worse than predicting none (1.04 against 0.54 J/m²). The dipole is unchecked. Where two metals' barriers were calculated to differ by 0.65 eV or more, the measured difference was typically a third of that, so a ranking of metals is the calculation's, and may not hold in real contacts. The 25 electron barriers that were calculated at 0.6 eV or less, with 1.5 eV or more for holes, were 0.5 eV too low on average. About a fifth of the library was added after this comparison: most of its magnets, ordered alloys and semimetals, every crystal of over 24 atoms, and those with Pr, Nd or a noble gas. Eleven electron barriers with those metals, seven of them Cr's, were then 0.77 eV off, or 0.43 without Cr on BN, which was 2.2 eV too low. Three more were stopped unfinished.", "properties": {"electron barrier": {"bar": "missed, with an error in a change of substrate of 0.63 eV, against a bar of 0.40 and 1.31 for predicting no change", "least_change_taken_as_resolved": "0.65 eV"}, "hole barrier": {"bar": "missed, with an error in a change of substrate of 0.80 eV, against a bar of 0.40 and 1.71 for predicting no change", "least_change_taken_as_resolved": "0.8 eV"}}, "failed": {"a barrier's change between two metals on one substrate": "an error of 0.44 eV, against a bar of 0.40 and 0.38 for predicting no change", "work of separation": "an error in a change of 1.04 J/m², against a bar of 0.45 and 0.54 for predicting no change"}}, "warnings": ["Nothing tests how far the two crystals would react in time, or whether this interface could be grown. Other faces, endings or oxygen contents can give very different values."], "caution": "Some of these results are doubtful; see the notes after them.", "substrate": {"formula": "AlSb", "space_group": "F-43m", "lattice_lengths_A": [6.165, 6.165, 6.165], "face": "(110)", "cells_in_the_ending": 1, "outer_planes_before_relaxing": "AlSb, AlSb at 2.2 Å", "on_the_relaxed_bare_face": "each element's outermost atom lies at a depth of 0.0 Å for Sb and 0.8 Å for Al", "hse06_gap_eV": 1.55, "r2scan_rvv10_gap_without_spin_orbit_coupling_eV": 1.45, "spin_orbit_coupling_included": true, "bare_ionisation_energy_eV": 5.07, "bare_electron_affinity_eV": 3.51}, "film": {"formula": "PtCoO2", "space_group": "R-3m", "lattice_lengths_A": [2.815, 2.815, 17.819], "face": "(01-12)", "cells_in_the_ending": 1, "outer_planes_before_relaxing": "O, PtCo at 0.5 Å, O at 1.1 Å, O at 2.4 Å", "on_the_relaxed_bare_face": "each element's outermost atom lies at a depth of 0.0 Å for O, 0.5 Å for Co and 0.5 Å for Pt", "note": "The lattice lengths are the unstrained crystal's, and the bare levels the strained film's.", "bare_work_function_eV": 5.0}, "fit": "3 cells of PtCoO₂(01-12) on 2 of AlSb(110), with [01-1-1] along [001], in 53.8 Å² and 104 atoms; the film is strained by +3.2% and +0.1% in the plane and −1.1% along its normal", "values": {"electron_barrier_eV": 0.78, "hole_barrier_eV": 0.77, "work_of_separation_J_per_m2": 1.79, "shortest_distance_across_A": 1.83, "interface_dipole_eV": 0.71}, "standard_errors": {}, "definitions": {"electron_barrier_eV": "The substrate's conduction edge less the Fermi level.", "hole_barrier_eV": "The Fermi level less the substrate's valence edge.", "work_of_separation_J_per_m2": "The energy to part the interface into two relaxed slabs, with the film still strained.", "shortest_distance_across_A": "The shortest distance between an atom of the substrate and one of the film.", "interface_dipole_eV": "How far joining raises the film's levels against the substrate's, from where a common vacuum level puts them."}, "search": ["the learned potential PET-MAD, with D3's dispersion, relaxed 32 placings, and has a work of separation of 1.95 J/m² for this one", "AlSb ends, before relaxing and in one cell of its face, in AlSb, AlSb at 2.2 Å", "PtCoO₂ ends, before relaxing and in one cell of its face, in O, PtCo at 0.5 Å, O at 1.1 Å, O at 2.4 Å"], "other_endings": [], "bonding": "shortest distance across 1.83 Å (O–Al, the film's atom first); contacts within 1.17 times their covalent radii and 0.7 Å of both atoms' shortest: O–Al 5.6 per nm² at 1.83–1.87 Å, Pt–Al 5.6 per nm² at 2.47–2.49 Å, Co–Sb 3.7 per nm² at 2.68 Å, Pt–Sb 7.4 per nm² at 2.69–3.16 Å", "structure": {"cell_A": [[0.0, 6.165, 0.0], [-8.719, 0.0, 0.0], [0.0, 0.0, 48.0]], "symbols": "Al Sb Al Sb Al Sb Al Sb Al Sb Al Sb Al Sb Al Sb Al Sb Al Sb Al Sb Al Sb Al Sb Al Sb Al Sb Al Sb Al Sb Al Sb Al Sb Al Sb Al Sb Al Sb O Co Pt O O Co Pt O O Co Pt O O Co Pt O O Co Pt O O Co Pt O O Co Pt O O Co Pt O O Co Pt O O Co Pt O O Co Pt O O Co Pt O O Co Pt O O Co Pt O O Co Pt O", "substrate_atoms": 44, "positions_from_the_learned_potential_A": [[-4.37, 0.49, 7.89], [-2.18, 1.73, 7.08], [-2.18, 3.06, 9.41], [-4.36, 4.61, 9.55], [-4.36, 0.02, 11.7], [-2.18, 1.57, 11.66], [-2.18, 3.08, 13.86], [-4.36, 4.62, 13.86], [-4.36, 0.0, 16.04], [-2.18, 1.54, 16.04], [-2.18, 3.08, 18.22], [-4.36, 4.62, 18.22], [-4.36, 0.0, 20.4], [-2.18, 1.54, 20.4], [-2.18, 3.08, 22.58], [-4.36, 4.62, 22.58], [-4.36, 0.03, 24.72], [-2.16, 1.52, 24.74], [-2.12, 3.08, 26.86], [-4.36, 4.53, 26.79], [-4.37, 5.86, 29.02], [-2.58, 1.72, 29.11], [-0.01, 0.49, 7.89], [-6.54, 1.73, 7.08], [-6.54, 3.06, 9.41], [-8.72, 4.61, 9.55], [-0.0, 0.02, 11.7], [-6.54, 1.57, 11.66], [-6.54, 3.08, 13.86], [-8.72, 4.62, 13.86], [0.0, 0.0, 16.04], [-6.54, 1.54, 16.04], [-6.54, 3.08, 18.22], [0.0, 4.62, 18.22], [-8.72, 0.0, 20.4], [-6.54, 1.54, 20.4], [-6.54, 3.08, 22.58], [-8.72, 4.62, 22.58], [-0.0, 6.14, 24.77], [-6.57, 1.52, 24.75], [-6.6, 3.09, 26.86], [-0.0, 4.68, 27.03], [-0.01, 5.53, 29.58], [-6.16, 1.72, 29.1], [-4.37, 6.15, 40.92], [-2.92, 1.05, 40.44], [-4.37, 4.26, 40.39], [-4.37, 2.28, 40.02], [-2.92, 0.66, 38.64], [-4.37, 1.8, 38.18], [-2.92, 4.88, 38.13], [-2.92, 2.93, 37.66], [-4.37, 1.29, 36.35], [-2.92, 2.42, 35.86], [-4.37, 5.51, 35.86], [-4.37, 3.56, 35.34], [-2.92, 1.92, 34.05], [-4.37, 3.07, 33.52], [-2.9, 6.11, 33.57], [-2.91, 4.2, 32.99], [-4.37, 2.55, 31.71], [-2.91, 3.56, 31.06], [-4.37, 0.57, 31.33], [-4.37, 4.77, 30.49], [-7.28, 6.15, 40.92], [-5.82, 1.05, 40.44], [-7.28, 4.26, 40.39], [-7.27, 2.28, 40.02], [-5.82, 0.66, 38.64], [-7.28, 1.8, 38.18], [-5.83, 4.88, 38.13], [-5.82, 2.93, 37.66], [-7.28, 1.29, 36.35], [-5.82, 2.42, 35.86], [-7.28, 5.51, 35.86], [-7.28, 3.56, 35.35], [-5.82, 1.92, 34.05], [-7.26, 3.05, 33.54], [-5.85, 6.11, 33.57], [-5.83, 4.2, 32.99], [-7.26, 2.51, 31.75], [-5.84, 3.56, 31.06], [-7.28, 0.57, 31.23], [-7.37, 4.73, 30.53], [-1.46, 6.15, 40.92], [-0.01, 1.05, 40.44], [-1.46, 4.26, 40.39], [-1.46, 2.28, 40.02], [-0.01, 0.66, 38.64], [-1.46, 1.8, 38.18], [-0.01, 4.88, 38.13], [-0.01, 2.93, 37.66], [-1.46, 1.29, 36.35], [-0.01, 2.42, 35.86], [-1.47, 5.51, 35.86], [-1.47, 3.56, 35.35], [-0.01, 1.91, 34.04], [-1.48, 3.05, 33.54], [-0.01, 6.12, 33.53], [-0.01, 4.18, 33.04], [-1.48, 2.51, 31.75], [-0.01, 3.57, 31.24], [-1.46, 0.57, 31.22], [-1.37, 4.73, 30.53]], "relaxed_positions_A": [[-4.37, 0.49, 7.89], [-2.18, 1.73, 7.08], [-2.18, 3.06, 9.41], [-4.36, 4.61, 9.55], [-4.36, 0.02, 11.7], [-2.18, 1.57, 11.66], [-2.18, 3.08, 13.86], [-4.36, 4.62, 13.86], [-4.36, 0.0, 16.04], [-2.18, 1.54, 16.04], [-2.18, 3.08, 18.22], [-4.36, 4.62, 18.22], [-4.36, 0.0, 20.4], [-2.18, 1.54, 20.4], [-2.18, 3.08, 22.58], [-4.36, 4.62, 22.58], [-4.36, 0.03, 24.74], [-2.16, 1.54, 24.74], [-2.1, 3.11, 26.88], [-4.36, 4.53, 26.81], [-4.37, 5.87, 29.06], [-2.53, 1.7, 29.1], [-0.01, 0.49, 7.89], [-6.54, 1.73, 7.08], [-6.54, 3.06, 9.41], [-8.72, 4.61, 9.55], [-0.0, 0.02, 11.7], [-6.54, 1.57, 11.66], [-6.54, 3.08, 13.86], [-8.72, 4.62, 13.86], [0.0, 0.0, 16.04], [-6.54, 1.54, 16.04], [-6.54, 3.08, 18.22], [0.0, 4.62, 18.22], [-8.72, 0.0, 20.4], [-6.54, 1.54, 20.4], [-6.54, 3.08, 22.58], [-8.72, 4.62, 22.58], [-0.0, 6.17, 24.76], [-6.56, 1.54, 24.74], [-6.62, 3.11, 26.88], [-0.0, 4.76, 27.05], [-0.01, 5.59, 29.61], [-6.21, 1.7, 29.11], [-4.37, 6.13, 40.92], [-2.91, 1.03, 40.44], [-4.37, 4.24, 40.39], [-4.37, 2.26, 40.02], [-2.91, 0.65, 38.64], [-4.37, 1.78, 38.17], [-2.92, 4.86, 38.13], [-2.92, 2.91, 37.66], [-4.37, 1.27, 36.35], [-2.92, 2.4, 35.85], [-4.37, 5.49, 35.85], [-4.37, 3.54, 35.34], [-2.92, 1.89, 34.05], [-4.37, 3.04, 33.52], [-2.9, 6.08, 33.6], [-2.91, 4.17, 33.01], [-4.37, 2.51, 31.72], [-2.9, 3.52, 31.04], [-4.37, 0.52, 31.39], [-4.37, 4.71, 30.48], [-7.27, 6.13, 40.92], [-5.82, 1.03, 40.44], [-7.27, 4.24, 40.39], [-7.27, 2.26, 40.02], [-5.82, 0.65, 38.64], [-7.28, 1.78, 38.17], [-5.82, 4.86, 38.13], [-5.82, 2.91, 37.66], [-7.28, 1.27, 36.35], [-5.82, 2.4, 35.85], [-7.28, 5.49, 35.85], [-7.28, 3.54, 35.36], [-5.82, 1.89, 34.05], [-7.26, 3.03, 33.54], [-5.84, 6.08, 33.6], [-5.83, 4.17, 33.01], [-7.26, 2.47, 31.77], [-5.84, 3.51, 31.04], [-7.25, 0.51, 31.28], [-7.37, 4.69, 30.52], [-1.46, 6.13, 40.92], [-0.01, 1.03, 40.44], [-1.46, 4.24, 40.39], [-1.46, 2.26, 40.02], [-0.01, 0.65, 38.64], [-1.46, 1.78, 38.17], [-0.01, 4.86, 38.13], [-0.01, 2.91, 37.66], [-1.46, 1.27, 36.35], [-0.01, 2.4, 35.85], [-1.46, 5.49, 35.85], [-1.46, 3.54, 35.36], [-0.01, 1.88, 34.04], [-1.48, 3.03, 33.54], [-0.01, 6.09, 33.55], [-0.01, 4.16, 33.04], [-1.48, 2.47, 31.77], [-0.01, 3.53, 31.22], [-1.49, 0.51, 31.28], [-1.37, 4.7, 30.52]], "largest_force_eV_per_A": 0.025}, "notes_on_the_results": {"known_limit": "Against measurements of liquid metals on crystals with a gap, this method's works of separation did worse than predicting no change. They are those of ideal, clean faces, and can be many times the measured ones, above all on diamond, SiC and nitrides. Our DFT code often warns that a k-mesh, which is shifted off Γ, lacks the crystal's symmetry. For 107 bulk crystals with that warning, the HSE06 gaps were within 0.1 eV of VASP's. Its effect on the slabs is untested. "}, "run_times": ["structure search with the learned potential PET-MAD and D3 (104 atoms): 157 s on 16 vCPUs (AMD EPYC).", "r²SCAN+rVV10 potentials and edges of a bulk crystal in our DFT code (2 atoms): 8 s on 16 vCPUs (AMD EPYC).", "HSE06 band edges of a bulk crystal in our DFT code (2 atoms): 15 s on 16 vCPUs (AMD EPYC).", "r²SCAN+rVV10 relaxation of a slab in our DFT code, 3 runs (44 to 104 atoms): 20 to 491 s each on 16 vCPUs (AMD EPYC, Intel Xeon).", "r²SCAN+rVV10 single point of a slab in our DFT code, 3 runs (44 to 104 atoms): 63 to 612 s each on 16 vCPUs (Intel Xeon)."]}